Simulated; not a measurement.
{"formula": "Ba4In5", "space_group": "P6_3/mmc", "property": "Bader charges", "method": {"name": "r²SCAN, with Bader's analysis of the density", "program": "our DFT code", "known_error": "In our tests on over 100 crystals, our DFT code's and VASP's mean charges of an element differed by 0.01 e in the median, and by about 0.3 e at most, in perchlorates, where our DFT code's match a calculation with all the electrons."}, "notes": ["Sites are numbered by element in the order of the structure's list, and are given only where an element's atoms differ by 0.05 e or more.", "A Bader charge is not an oxidation state: in a salt it's usually smaller, and in an alloy it also counts how the atoms share the space.", "Our own script averages the atoms' charges, and gives any maximum of the density on a bond between two like atoms of a non-metal or metalloid to those atoms."], "caution": "Some of these results are doubtful; see the notes after them.", "values": {"mean_charges_e": null}, "structure": {"cell": {"a": 6.44, "c": 18.445}, "sites": [["Ba", "4e", 0, 0, 0.143], ["Ba", "4f", "1/3", "2/3", 0.0727], ["In", "4f", "1/3", "2/3", 0.6221], ["In", "6h", 0.4938, 0.9876, 0.25]], "relaxed_in": "r²SCAN", "starting_structure": "a guess, made by putting other elements into another crystal's structure, and relaxing or resizing it with learned potentials"}, "ground_state": {"method": "r²SCAN", "program": "our DFT code", "energy_above_hull_meV_per_atom": 41, "magnetic_order": "ferromagnetic", "kind_of_order_is_decided_in_this_method": false}, "notes_on_the_results": {"notes": ["A run for this analysis departs from the ground state's: a moment differs by 0.84 μB. So one of the two isn't converged, or they are in different states. For that reason its figures, which follow, don't count as the crystal's values.", "Bader charges, in e, as each element's mean: Ba +1.01 and In −0.81.", "Where an element's atoms differ, their charges by site are: Ba1 +0.95, Ba2 +1.07, In1 −1.16 and In2 −0.58.", "The atoms' regions have mean volumes, in Å³, of: Ba 35.8 and In 37.6.", "The remaining notes are on the crystal's structure and ground state.", "The magnetic order is undecided, since a rougher run with opposed spins, which are slight within the atomic spheres, ended near or below parallel spins and wasn't followed up. DFT often gives a metal weak moments that the real one lacks, so this one's may not be real."]}, "run_times": {"this_property": ["Our DFT code, r²SCAN single point with Bader charges, 2 runs (18 atoms, 192 k-points, spin-polarised): 70 to 90 s each on 16 vCPUs (AMD EPYC)."]}}